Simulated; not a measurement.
{"formula": "ScAs3S6", "space_group": "P2_1/m", "property": "orbital make-up of the electronic states", "method": {"name": "r²SCAN+rVV10, with Löwdin's projections of the states", "program": "our DFT code", "known_error": "In our tests on 61 crystals, our DFT code and VASP agreed within 0.05 eV on a centre and 1 point on a share nine times in ten, but another choice of orbitals often changes a share by 10 to 60% of itself, and typically moves a centre by 0.1 eV, or by 0.3 for an early metal's d and 0.7 for a metal's p."}, "notes": ["Our DFT code projects the states on free atoms' orbitals, made orthogonal by Löwdin's method, and our own script averages over energy, so counts and shares are approximate.", "A shell's centre is the mean energy of the middle 80% of its filled states, over all its element's atoms, and its marks are the means around their 10% and 90% points. Its count includes its share of the bonds, so a formally empty shell has one too.", "Energies are from the valence-band top, and states are counted down to −17 eV. A shell may have gaps between its marks, so its centre is a mean and needn't be a level. Weight in a distant band can pull a mark far out, and the centre too.", "The shares of the highest filled and the lowest empty state are means over any states that are degenerate with them. Those within 0.3 eV can differ, since a flatter band nearby can outweigh that state.", "The rest of the states lies in shells that aren't named, such as most elements' outer s, or in no orbital, as between the atoms. Most metals' empty p shells aren't projected on, so their neighbours' counts and shares take in part of that weight.", "The d shell of Sc is wide enough to take in part of the neighbours' states, so its weight in the filled states can be too high."], "caution": "The crystal's structure or ground state is in some doubt; see the notes after the results.", "structure": {"cell": {"a": 10.921, "b": 3.531, "c": 11.407, "beta": 101.94}, "sites": [["Sc", "2e", 0.1827, 0.25, 0.0266], ["As", "2e", 0.3308, 0.25, 0.426], ["As", "2e", 0.6021, 0.25, 0.1546], ["As", "2e", 0.9607, 0.25, 0.72], ["S", "2e", 0.1191, 0.25, 0.4318], ["S", "2e", 0.2558, 0.25, 0.7905], ["S", "2e", 0.6226, 0.25, 0.4379], ["S", "2e", 0.6296, 0.25, 0.9642], ["S", "2e", 0.7835, 0.25, 0.7922], ["S", "2e", 0.9636, 0.25, 0.1042]], "relaxed_in": "r²SCAN+rVV10", "starting_structure": "a guess, made by putting other elements into a known structure and scaling its cell"}, "values": {"filled_shells": {"Sc 3d": {"electrons_per_atom": 1.7, "centre_eV": null, "lower_mark_eV": null, "upper_mark_eV": -1.2}, "As 4s": {"electrons_per_atom": 1.9, "centre_eV": -10.61, "lower_mark_eV": -15.5, "upper_mark_eV": -2.4}, "As 4p": {"electrons_per_atom": 2.6, "centre_eV": null, "lower_mark_eV": null, "upper_mark_eV": -2.0}, "S 3p": {"electrons_per_atom": 4.5, "centre_eV": -3.23, "lower_mark_eV": -6.7, "upper_mark_eV": -1.2}}, "shares_within_0.3_eV_of_the_valence_band_top_percent": {"S 3p": 76, "As 4p": 10, "As 4s": 7, "Sc 3d": 4, "the rest": 3}, "shares_within_0.3_eV_of_the_conduction_band_bottom_percent": {"As 4p": 47, "S 3p": 19, "Sc 3d": 9, "As 4s": 5, "the rest": 19}, "shares_of_the_highest_filled_state_percent": {"S 3p": 77, "As 4p": 10, "As 4s": 6, "Sc 3d": 3, "the rest": 4}, "shares_of_the_lowest_empty_state_percent": {"As 4p": 51, "S 3p": 16, "Sc 3d": 7, "As 4s": 5, "the rest": 20}}, "ground_state": {"method": "r²SCAN+rVV10", "program": "our DFT code", "energy_above_hull_meV_per_atom": 63, "magnetic_order": "none"}, "notes_on_the_results": {"notes": ["Part of Sc 3d lies far down, among the s bands, which pull its lower mark down to −10.0 eV, and can pull its centre too, which comes out at −3.05 eV, so neither is given as a value.", "Part of As 4p lies far down, among the s bands, which pull its lower mark down to −13.0 eV, and can pull its centre too, which comes out at −5.25 eV, so neither is given as a value.", "The remaining notes are on the crystal's structure and ground state.", "At its size, the gap in r²SCAN+rVV10 is typically 20 to 40% too narrow, by our tests, and can be under half the real one."]}, "run_times": {"this_property": ["Our DFT code, r²SCAN+rVV10 single point with density of states (20 atoms, 72 k-points, 480-point k-mesh for the density of states): 51 s on 16 vCPUs (AMD EPYC)."]}}